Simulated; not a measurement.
{"title": "Diffusion of Cl through hexagonal MoC, as an interstitial", "series": ["Cl in conducting carbides, between the sites", "Light impurities in hexagonal MoC, between the sites"], "method": "Plane-wave PAW DFT in VASP 6.6.1, in a neutral periodic cell of the ideal crystal, of fixed size, with no spin–orbit coupling. The supercells have no spin, though PBEsol tested the guest's main structures for a moment. The learned potentials PET-OMat-S 1.0 and PET-MAD-S 1.6 proposed structures and shaped the optimiser's steps, and give none of the values. r²SCAN relaxed them with quicker settings: a coarse 2×2×2 k-mesh, a smearing of 0.2 eV, a cutoff of 400 eV, and softer PAW datasets, some with fewer semicore shells. Those also gave the guest's force constants, by central differences with the host held still. Its final energies are single points at 500 eV, with the recommended or harder datasets, on a 5×5×5 mesh in the coarse mesh's density (Harris's energy), extrapolated from a smearing of 0.1 eV to none. For those each structure was given any symmetry that it had within 0.1 Å, and stretched to those datasets' lattice, which was relaxed at 800 eV. r²SCAN+rVV10, PBEsol and RPBE gave single points at those structures on the coarse mesh, stretched to each one's own lattice (for r²SCAN+rVV10 only to first order, by the pressure), and take r²SCAN's correction for the mesh and its force constants. Each relaxed its own gases and elements.", "search": "Between them the potentials found 41 forms and tried 274 paths. r²SCAN's runs on those that could matter numbered 87 for single points, 7 for relaxations and 13 for searches for saddles. Each new saddle that converged was followed down to its ends. Twenty random cases were searched again, harder and from another seed but with the same potentials. They gave no path that was over 0.02 eV (1%) lower. The guest may push out a host atom that stays near, but the crystal has no other defect. In a real film, grain boundaries are often much faster than the lattice.", "definitions": "A migration barrier is the highest saddle of the lowest path found on which the guest can travel without end in those directions, over its lowest form. Directions are on the conventional cell's three axes. The diffusivity is a lone interstitial's, from harmonic transition-state theory for each hop found, summed over the crystal's network of them. It counts only the guest's own vibrations, and leaves out the host's, tunnelling, recrossing, expansion, melting and changes of phase. The theory fails where a barrier is under a few kT, and an error of 0.1 eV is 0.75 decades at 400 °C. The activation energy and D₀ are those of the tangent to ln D against 1/kT. The permeability is the interstitials' steady flux times a film's thickness, with 1 bar of each named gas on one side and no guest on the other. It assumes a dilute solution, surfaces in equilibrium with the gases, and that no compound of the guest forms, so under a reactive gas it's only a coefficient, to be scaled down to the guest's real activity. A relaxation volume is the defect's swelling of the crystal at a fixed shape: the rise in the cell's pressure times its volume, over the bulk modulus for an even scaling of the perfect crystal. A free crystal's can differ much where the crystal is anisotropic or its atoms shift under pressure, and a small one even in sign. The strain energy is roughly what the even swelling would release, and hasn't been taken off.", "known_errors": "We found no sound measurement for this sort of guest and host, so these values are unchecked. In tests, a still finer mesh moved barriers by up to 0.04 eV (3%) in eight cases, harder datasets at 600 eV by up to 0.01 eV (1%) in six, and a self-consistent density by as much in five. The fine mesh's own correction can be 0.2 eV (about 10%), so the path that the coarse one chose may not be quite the lowest. The cell's size wasn't tested. Relaxation volumes come from the coarse mesh, and were up to 12% off for five interstitials, and probably about 20% for copper's vacancy, though one doubtful test gave 50%. A hop that seemed to lie well under the highest had only one single point, which can miss its top.", "doubts": ["Some of these results are doubtful; see the notes after them."], "host": {"name": "hexagonal MoC", "structure": "WC type", "space_group": "P-6m2 (187)", "r²SCAN lattice constants, Å": [2.914, 2.914, 2.819], "r²SCAN bulk modulus, under a uniform stretch with no relaxation, GPa": 364, "supercell": "128 sites, about 11 Å or more from their images", "formation energy, eV per atom": {"r²SCAN": -0.2, "r²SCAN+rVV10": -0.21, "PBEsol": -0.22, "RPBE": -0.18}, "r²SCAN mean Bader charges, e": {"Mo": 1.29, "C": -1.29}}, "traps": "In r²SCAN, the C vacancy binds this guest by 5.95 eV. In r²SCAN, the Mo vacancy binds this guest by 5.24 eV. That vacancy isn't a plain one: with the guest a host atom leaves its site. With vacancies in equilibrium, r²SCAN has at most about 10^-29 of the guests as interstitials at 400 °C. So a measured diffusivity would be that much lower, unless the guest moves faster with vacancies, which wasn't calculated. Such traps lower the effective diffusivity, but not the steady permeation by interstitials.", "values": {"migration barrier in all three dimensions, eV": {"static": {"r²SCAN": 5.85, "r²SCAN+rVV10": 5.91, "PBEsol": 5.89, "RPBE": 5.37}, "with zero-point energies": {"r²SCAN": 5.84, "r²SCAN+rVV10": 5.89, "PBEsol": 5.87, "RPBE": 5.36}}, "agreement": "r²SCAN, r²SCAN+rVV10, PBEsol and RPBE put the lowest static barrier from 5.37 to 5.91 eV, a spread of 9% of r²SCAN's value.", "diffusivity in the fastest direction": {"direction, in r²SCAN at 400 °C": "All lie within 0.2 decades.", "log₁₀ D, with D in m²/s": {"100 °C": {"r²SCAN": -85.6, "r²SCAN+rVV10": -86.3, "PBEsol": -86.0, "RPBE": -79.1}, "400 °C": {"r²SCAN": -50.4, "r²SCAN+rVV10": -50.8, "PBEsol": -50.7, "RPBE": -46.8}, "800 °C": {"r²SCAN": -34.2, "r²SCAN+rVV10": -34.4, "PBEsol": -34.3, "RPBE": -31.9}}, "activation energy at 400 °C, eV": {"r²SCAN": 5.83, "r²SCAN+rVV10": 5.88, "PBEsol": 5.86, "RPBE": 5.35}, "log₁₀ D₀ at 400 °C, with D₀ in m²/s": {"r²SCAN": -6.8, "r²SCAN+rVV10": -6.8, "PBEsol": -6.8, "RPBE": -6.8}}, "diffusivity in the slowest direction": {"direction, in r²SCAN at 400 °C": "All lie within 0.2 decades.", "log₁₀ D, with D in m²/s": {"100 °C": {"r²SCAN": -85.7, "r²SCAN+rVV10": -86.4, "PBEsol": -86.1, "RPBE": -79.2}, "400 °C": {"r²SCAN": -50.6, "r²SCAN+rVV10": -51.0, "PBEsol": -50.8, "RPBE": -47.0}, "800 °C": {"r²SCAN": -34.3, "r²SCAN+rVV10": -34.6, "PBEsol": -34.5, "RPBE": -32.1}}, "activation energy at 400 °C, eV": {"r²SCAN": 5.83, "r²SCAN+rVV10": 5.88, "PBEsol": 5.86, "RPBE": 5.35}, "log₁₀ D₀ at 400 °C, with D₀ in m²/s": {"r²SCAN": -6.9, "r²SCAN+rVV10": -6.9, "PBEsol": -6.9, "RPBE": -6.9}}, "log₁₀ of the permeability in the fastest direction, in atoms m⁻¹ s⁻¹": {"under Cl₂": {"100 °C": {"r²SCAN": -144.5, "r²SCAN+rVV10": -142.5, "PBEsol": -137.7, "RPBE": -143.2}, "400 °C": {"r²SCAN": -72.3, "r²SCAN+rVV10": -71.2, "PBEsol": -68.5, "RPBE": -71.6}, "800 °C": {"r²SCAN": -38.8, "r²SCAN+rVV10": -38.1, "PBEsol": -36.4, "RPBE": -38.3}}, "under HCl and H₂": {"100 °C": {"r²SCAN": -157.8, "r²SCAN+rVV10": -155.7, "PBEsol": -150.4, "RPBE": -155.6}, "400 °C": {"r²SCAN": -79.9, "r²SCAN+rVV10": -78.7, "PBEsol": -75.8, "RPBE": -78.6}, "800 °C": {"r²SCAN": -43.7, "r²SCAN+rVV10": -42.9, "PBEsol": -41.1, "RPBE": -42.9}}}}, "the lowest form, in r²SCAN": {"form": "The guest is on a site of C, 0.02 Å from its centre. An atom of C (3.4 Å from the guest) lies off the sites, or shares one.", "guest's nearest atoms' distances, Å": {"Mo": [2.3, 2.3, 2.3, 2.3, 2.32, 2.32], "C": [2.83, 2.83, 2.91, 2.91, 2.93, 2.93, 2.95, 2.95]}, "guest's Bader charge, e": -0.8, "guest's Bader volume, Å³": 12.2, "quanta of the guest's vibrations, meV": [52, 52, 54], "relaxation volume, Å³": 12.3, "strain energy of the fixed cell, eV": 0.13, "atoms around the guest (x y z from it, Å)": "Mo 0.02 -1.76 1.47; Mo 0.02 -1.76 -1.47; Mo -1.51 0.90 1.47; Mo -1.51 0.90 -1.47; Mo 1.50 0.87 1.54; Mo 1.50 0.87 -1.54; C 0.01 0.01 2.83; C 0.01 0.01 -2.83; C -2.91 0.03 0.00; C -1.43 -2.54 0.00; C 1.48 -2.53 0.00; C -1.45 2.55 0.00; C 2.95 0.10 0.00; C 1.56 2.50 0.00; C 2.97 1.71 0.00"}, "the highest saddle for travel in all three dimensions, in r²SCAN": {"on a hop in which": "the guest moves 2.1 Å and an atom of C moves 1.94 Å", "form": "The guest lies 1.72 Å from the nearest site, which is one of Mo.", "guest's nearest atoms' distances, Å": {"C": [2.07, 2.07, 2.17], "Mo": [2.09, 2.14, 2.14, 2.55]}, "guest's Bader charge, e": -0.57, "guest's Bader volume, Å³": 10.4, "quanta of the guest's vibrations across the path, meV": [62, 69], "relaxation volume, Å³": 18.2, "strain energy of the fixed cell, eV": 0.28, "atoms around the guest (x y z from it, Å)": "C 1.48 1.25 0.74; C -0.34 -1.90 0.74; Mo 1.65 -0.95 -0.84; Mo -1.79 -0.91 -0.75; Mo -0.11 2.00 -0.75; C -1.76 1.02 0.75; Mo 1.33 -0.77 2.03; C 1.40 0.93 -2.18; C -0.11 -1.67 -2.18; Mo -1.64 -0.79 2.10; Mo -0.14 1.81 2.10; C -1.59 0.92 -2.16; C 2.85 -1.64 0.69; Mo -0.12 -3.35 -0.77; Mo 2.84 1.78 -0.77"}, "path": {"about": "These hops can be repeated without end, with any steps between forms that differ by under 0.35 Å, which are taken to have no barrier and aren't listed. Energies here are r²SCAN's with the quicker settings, which can be 0.1 eV or more off, over form A, which is the lowest. A form with no energy wasn't fully relaxed in DFT, and its shape may be a learned potential's.", "forms": {"A": {"energy, eV": 0.0, "form": "The guest is on a site of C, 0.02 Å from its centre. An atom of C (3.4 Å from the guest) lies off the sites, or shares one.", "guest's nearest atoms' distances, Å": {"Mo": [2.3, 2.3, 2.3, 2.3, 2.32, 2.32], "C": [2.83, 2.83, 2.91, 2.91, 2.93, 2.93, 2.95, 2.95]}}, "B": {"energy, eV": null, "form": "The guest is on a site of C, 0.01 Å from its centre. Site with no atom of its own within 0.7 Å: C (2.9 Å from the guest). An atom of C (2.8 Å from the guest) lies off the sites, or shares one. An atom of C (3.4 Å from the guest) lies off the sites, or shares one.", "guest's nearest atoms' distances, Å": {"Mo": [2.29, 2.3, 2.3, 2.3, 2.32, 2.32], "C": [2.83, 2.84, 2.85, 2.92, 2.93, 2.95, 2.96]}}, "C": {"energy, eV": 1.45, "form": "The guest is on a site of C, 0.29 Å from its centre. An atom of C (2.3 Å from the guest) lies off the sites, or shares one.", "guest's nearest atoms' distances, Å": {"Mo": [2.19, 2.19, 2.39, 2.39, 2.39, 2.39], "C": [2.28, 2.74, 2.74, 2.83, 2.83]}}, "D": {"energy, eV": 5.34, "form": "The guest lies 1.68 Å from the nearest site, which is one of Mo.", "guest's nearest atoms' distances, Å": {"Mo": [2.05, 2.05, 2.05], "C": [2.31, 2.31, 2.31, 2.31, 2.31, 2.31]}}}, "hops": [{"from": "A", "to": "B", "top, eV": null, "note": "No saddle was shown to join these forms. The path is a learned potential's or a straight one, which DFT checked only by single points."}, {"from": "B", "to": "C", "top, eV": null, "note": "No saddle was shown to join these forms. The path is a learned potential's or a straight one, which DFT checked only by single points."}, {"from": "C", "to": "D", "in which": "the guest moves 2.1 Å and an atom of C moves 1.94 Å", "top, eV": 5.91}, {"from": "D", "to": "C", "in which": "the guest moves 2.1 Å and an atom of C moves 1.94 Å", "top, eV": 5.91}, {"from": "C", "to": "B", "top, eV": null, "note": "No saddle was shown to join these forms. The path is a learned potential's or a straight one, which DFT checked only by single points."}, {"from": "B", "to": "A", "top, eV": null, "note": "No saddle was shown to join these forms. The path is a learned potential's or a straight one, which DFT checked only by single points."}]}, "notes_on_the_results": {"doubts": ["In the lowest interstitial at least one of the host's atoms has left its own site, which may take a high barrier. The values assume that such an atom stays near, though it may go off altogether and leave the guest with a vacancy. By the quicker settings, the guest in the undisturbed crystal lies about 5.3 eV higher, and would have a higher solution energy, a stronger binding to vacancies and perhaps a lower barrier, by up to that much.", "The fixed cell holds 0.28 eV of strain with the highest saddle, and in a larger one its energy would probably be lower by half of that or more.", "So high a barrier has many rival paths, and may be too high."]}, "run_times": ["a perfect crystal, relaxed in r²SCAN in VASP, 4 runs (1 to 2 atoms): 68 to 170 s each on 32 vCPUs (AMD EPYC).", "a perfect crystal, relaxed in PBEsol in VASP, 3 runs (1 to 2 atoms): 40 to 88 s each on 32 vCPUs (AMD EPYC).", "a perfect crystal, relaxed in RPBE in VASP, 3 runs (1 to 2 atoms): 35 to 315 s each on 32 vCPUs (AMD EPYC, Intel Xeon).", "a perfect crystal, relaxed in r²SCAN+rVV10 in VASP, 3 runs (1 to 2 atoms): 50 to 160 s each on 32 vCPUs (AMD EPYC).", "a reference gas, relaxed in r²SCAN in VASP, with its vibrations, 3 runs (2 atoms): 197 to 272 s each on 16 vCPUs (AMD EPYC).", "a reference gas, relaxed in PBEsol in VASP, with its vibrations, 3 runs (2 atoms): 118 to 195 s each on 16 vCPUs (AMD EPYC).", "a reference gas, relaxed in RPBE in VASP, with its vibrations, 3 runs (2 atoms): 90 to 118 s each on 16 vCPUs (AMD EPYC).", "a reference gas, relaxed in r²SCAN+rVV10 in VASP, with its vibrations, 3 runs (2 atoms): 550 to 918 s each on 16 vCPUs (AMD EPYC).", "single points in r²SCAN and r²SCAN+rVV10 in VASP, with Bader charges by critic2, and r²SCAN's levels on the fine mesh, 4 runs (128 to 129 atoms): 4,248 to 13,861 s each on 32 vCPUs (AMD EPYC, Intel Xeon).", "a PBEsol single point in VASP, on the coarse mesh, 4 runs (128 to 129 atoms): 747 to 1,172 s each on 16 vCPUs (AMD EPYC, Intel Xeon).", "a RPBE single point in VASP, on the coarse mesh, 4 runs (128 to 129 atoms): 1,020 to 1,286 s each on 16 vCPUs (AMD EPYC, Intel Xeon).", "a search for forms and paths with the learned potential PET-OMat-S 1.0, which only proposes structures (129 atoms): 4,888 s on 8 vCPUs (AMD EPYC).", "a search for forms and paths with the learned potential PET-MAD-S 1.6, which only proposes structures (129 atoms): 6,184 s on 8 vCPUs (Intel Xeon).", "the choice of the next runs, with any further paths from the learned potential PET-OMat-S 1.0, 14 runs: 4 to 259 s each on 4 vCPUs (AMD EPYC, Intel Xeon).", "a r²SCAN single point in VASP, to screen a proposed structure, 87 runs (129 atoms): 563 to 2,572 s each on 16 vCPUs (AMD EPYC, Intel Xeon).", "a r²SCAN relaxation in VASP, with the guest's force constants, 7 runs (129 atoms): 1,643 to 9,733 s each on 32 vCPUs (AMD EPYC, Intel Xeon).", "a r²SCAN search for a saddle in VASP, with the guest's force constants and a descent to its ends, 10 runs (129 atoms): 1,185 to 6,343 s each on 32 vCPUs (AMD EPYC, Intel Xeon).", "a r²SCAN search for a saddle in VASP, from an elastic band, with the guest's force constants and a descent to its ends, 3 runs (129 atoms): 7,997 to 19,720 s each on 32 vCPUs (AMD EPYC).", "PBEsol single points in VASP, with and without spin, 2 runs (129 atoms): 2,279 to 2,519 s each on 16 vCPUs (AMD EPYC, Intel Xeon)."]}